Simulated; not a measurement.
{"material": "amorphous Al₄₈Si₄₂Mg₁₀ oxide", "family": "silicate, aluminate and oxynitride glasses", "design": {"Al": 48, "Mg": 10, "Sr": 0, "La": 0, "Y": 0, "Sc": 0, "Ta": 0, "Ti": 0, "nitrogen": 0}, "nominal_atomic_percent": {"Al": 18.05, "Si": 15.79, "Mg": 3.76, "O": 62.41}, "method": "One small cell of this glass, which a learned potential quenched from the melt. r²SCAN in the DFT code relaxed the atoms without spin, in a cell whose volume the potential had set, and HSE06 was run on the result. A gap lies between a cell's highest filled and lowest empty levels at Γ, so tail and defect states count. The formation energy is from the elements' crystals and O₂ and N₂ molecules, with no correction. The quench is many orders of magnitude faster than any real melt's, and the glass has no hydrogen or pores, so a deposited film may be denser or lighter. This composition may crystallise or unmix when it is really melted.", "check_against_measurements": "None of these values has been checked against measurements.", "atoms_in_the_cell": {"Al": 14, "Mg": 3, "O": 48, "Si": 12}, "shows_crystalline_order": false, "formation_energy_ev_per_atom": -3.001, "r2scan_gap_ev": 4.335, "hse06_gap_ev": 5.426, "relaxation": {"converged": true, "steps": 5, "energy_change_ev": -0.095, "largest_force_left_ev_per_angstrom": 0.052}, "structure_from_the_learned_potential": {"cubic_cell_side_angstrom": 10.007, "positions_angstrom": {"Al": [[2.257, 9.62, 0.263], [8.117, 8.717, 6.09], [7.748, 4.689, 5.962], [7.995, 8.375, 9.319], [4.853, 3.895, 6.925], [0.743, 1.692, 2.157], [0.208, 6.279, 6.377], [0.671, 8.909, 7.586], [1.345, 4.341, 0.781], [4.329, 5.422, 1.2], [3.056, 5.556, 5.192], [7.762, 1.1, 8.04], [5.397, 6.874, 6.515], [8.39, 6.978, 3.974]], "Mg": [[2.795, 6.316, 8.2], [0.367, 4.987, 3.582], [2.203, 1.354, 7.385]], "O": [[0.732, 3.964, 9.192], [4.032, 6.376, 9.774], [2.168, 1.364, 1.041], [7.393, 3.011, 5.926], [6.692, 6.631, 3.567], [6.921, 1.176, 4.088], [4.373, 6.802, 4.989], [9.244, 7.46, 5.559], [6.632, 7.983, 6.345], [5.865, 4.643, 1.077], [8.92, 8.684, 7.794], [1.243, 8.63, 1.238], [4.715, 2.94, 5.451], [5.741, 3.53, 8.711], [3.812, 2.105, 2.976], [3.879, 9.043, 9.956], [1.268, 6.038, 0.92], [0.973, 0.072, 6.203], [9.535, 1.937, 4.855], [6.146, 5.221, 6.593], [4.273, 6.589, 2.461], [1.34, 5.765, 5.172], [1.23, 0.637, 3.445], [7.999, 0.513, 6.364], [9.253, 1.205, 1.601], [8.642, 5.215, 4.57], [2.243, 2.076, 5.327], [3.142, 3.929, 1.019], [9.052, 7.52, 0.336], [3.737, 2.397, 7.894], [1.591, 9.95, 8.668], [7.981, 8.862, 4.115], [6.324, 7.892, 9.435], [1.208, 7.219, 7.52], [8.038, 0.173, 9.557], [8.876, 2.433, 8.157], [5.355, 8.883, 3.585], [6.03, 1.024, 8.189], [6.919, 9.992, 1.829], [8.099, 4.556, 9.505], [9.193, 4.953, 7.178], [9.721, 6.828, 2.776], [3.054, 4.305, 3.994], [7.152, 2.4, 0.627], [4.589, 1.804, 0.388], [3.513, 5.076, 6.851], [4.304, 7.597, 7.71], [0.738, 3.484, 2.208]], "Si": [[7.945, 1.706, 5.22], [3.479, 2.329, 1.41], [4.976, 2.004, 8.836], [4.725, 7.838, 9.302], [6.754, 3.856, 0.042], [9.269, 3.936, 8.529], [6.765, 9.695, 3.415], [0.31, 7.311, 1.305], [3.496, 2.826, 4.433], [5.214, 7.232, 3.575], [0.939, 1.087, 4.927], [7.843, 0.98, 0.966]]}}, "structure_relaxed_by_dft": {"cubic_cell_side_angstrom": 10.007, "positions_angstrom": {"Al": [[2.28, 9.605, 0.255], [8.103, 8.723, 6.08], [7.733, 4.697, 5.939], [8.004, 8.358, 9.318], [4.856, 3.902, 6.922], [0.731, 1.68, 2.148], [0.193, 6.274, 6.353], [0.671, 8.891, 7.576], [1.34, 4.34, 0.797], [4.334, 5.435, 1.22], [3.042, 5.566, 5.192], [7.773, 1.093, 8.052], [5.384, 6.895, 6.518], [8.378, 6.996, 3.966]], "Mg": [[2.799, 6.31, 8.203], [0.342, 5.002, 3.572], [2.319, 1.244, 7.305]], "O": [[0.721, 4.01, 9.197], [4.048, 6.358, 9.771], [2.17, 1.366, 1.022], [7.407, 3.014, 5.922], [6.678, 6.64, 3.591], [6.919, 1.19, 4.083], [4.362, 6.807, 4.999], [9.234, 7.473, 5.559], [6.612, 8.007, 6.355], [5.874, 4.65, 1.111], [8.917, 8.701, 7.787], [1.254, 8.629, 1.224], [4.716, 2.907, 5.47], [5.734, 3.552, 8.722], [3.8, 2.099, 2.983], [3.897, 9.02, 9.967], [1.279, 6.036, 0.951], [0.983, 0.058, 6.176], [9.532, 1.914, 4.834], [6.135, 5.228, 6.584], [4.256, 6.613, 2.466], [1.326, 5.738, 5.162], [1.238, 0.628, 3.429], [7.994, 0.523, 6.366], [9.235, 1.194, 1.607], [8.645, 5.237, 4.573], [2.243, 2.067, 5.317], [3.145, 3.929, 1.032], [9.073, 7.506, 0.324], [3.746, 2.387, 7.91], [1.638, 9.916, 8.639], [7.976, 8.88, 4.108], [6.337, 7.862, 9.43], [1.193, 7.196, 7.516], [8.032, 0.16, 9.568], [8.86, 2.448, 8.184], [5.346, 8.894, 3.594], [6.032, 1.043, 8.196], [6.896, 9.988, 1.831], [8.094, 4.589, 9.522], [9.172, 4.952, 7.174], [9.722, 6.844, 2.781], [3.081, 4.31, 3.996], [7.156, 2.402, 0.597], [4.604, 1.801, 0.402], [3.5, 5.064, 6.847], [4.289, 7.609, 7.718], [0.735, 3.474, 2.215]], "Si": [[7.945, 1.707, 5.221], [3.476, 2.323, 1.415], [4.995, 2.028, 8.854], [4.742, 7.825, 9.295], [6.751, 3.876, 0.057], [9.253, 3.964, 8.537], [6.753, 9.704, 3.42], [0.317, 7.314, 1.319], [3.512, 2.831, 4.437], [5.205, 7.244, 3.588], [0.937, 1.076, 4.903], [7.826, 0.974, 0.969]]}}, "run_times": ["a learned potential's quench at 7 K/ps in LAMMPS, 4 melts to a run, 4 runs (399 atoms): 2,573 to 4,144 s each on 4 vCPUs (AMD EPYC).", "a learned potential's quench of 6 small cells in LAMMPS (80 atoms): 173 s on 4 vCPUs (AMD EPYC).", "r²SCAN relaxation, 6 runs (77 to 80 atoms): 23 to 47 s each on 16 vCPUs (Intel Xeon).", "r²SCAN single point, 6 runs (77 to 80 atoms): 8 to 18 s each on 16 vCPUs (Intel Xeon).", "HSE06 single point, 6 runs (77 to 80 atoms): 19 to 35 s each on 16 vCPUs (Intel Xeon)."]}